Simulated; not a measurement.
{"material": "P4mm BaTiO₃(100) on P2₁/m Y₂S₃(10-1)", "family": "junctions of semiconductors and insulators", "design": {"substrate": "Y2S3", "film": "BaTiO3", "fit": 1}, "method": "One abrupt interface between two stoichiometric slabs in vacuum, at 0 K, with the film strained to the substrate. The bulk runs that line the slabs up are on that build too, but HSE06's edges are from an earlier one, and keep the places that they have there against the middle of r²SCAN+rVV10's gap. Indices are on the axes of each space group's standard setting. Each crystal was relaxed beforehand in r²SCAN+rVV10 in VASP. The learned potential PET-MAD ranked its faces and endings, and with D3 chose the arrangement, and but for magnetic metals and some other magnets set the film's thinning and inner displacements and each slab's far face, which DFT at first holds as they are. On earlier builds of our DFT code (PAW, 480 eV, dipole correction), r²SCAN+rVV10 first relaxed up to 6 Å on each side of the interface, and the same atoms of each slab alone, for up to three pairs of endings. The reported pair is the one that then had the highest work of separation less the cost of its two cuts, which is the potential's less what the bare slabs gain in DFT. Our DFT code's own optimiser moved every atom of the film, in the joined cell and alone, and the substrate's outer layers in the joined cell. The bare substrate stayed as it was. In the joined cell the film also started from the evenly strained crystal's heights, and the lower result counts. Band edges are those of the unstrained bulk crystals in HSE06, plus any spin–orbit shift, lined up by the atoms' potentials in each slab's middle, and followed to the interface along any field there. The spin–orbit shifts of Y₂S₃ and BaTiO₃ are from r²SCAN in VASP. For Y₂S₃, VASP's first run ended with a residual of over 0.02 in its density, so the shifts are a second's, which left the kinetic energy's density unmixed.", "check_against_measurements": {"summary": "The valence offsets were compared with published measurements on 103 pairs, whatever face was measured, and the conduction offsets on 40, many of them derived from measured gaps. They were 0.91 and 0.93 eV off (root mean square). Half of the valence offsets were within 0.38 eV, but 19 missed by over 1 eV, and the worst by 3.9 eV. Sorted afterwards, those with a face that is said to be made neutral by a partly filled plane, or with a warning of a field, did no better than predicting no change, and those with a gap of over 6 eV were about 1.2 eV off. The work and the dipole are unchecked. About a fifth of the library was added after this comparison: most of its magnets, ordered alloys and semimetals, every crystal of over 24 atoms, and those with Pr, Nd or a noble gas.", "properties": {"valence offset": {"bar": "missed, with a mean error in a change of 0.92 eV, against a bar of 0.35 and 1.76 for predicting no change", "least_change_taken_as_resolved": "0.95 eV"}, "conduction offset": {"bar": "missed, with a mean error in a change of 0.70 eV, against a bar of 0.35 and 1.42 for predicting no change", "least_change_taken_as_resolved": "0.95 eV"}}}, "warnings": ["Only those faces of Y₂S₃ that have small cells were tried, so it may have one of lower energy.", "Nothing tests how far the two crystals would react in time, or whether this interface could be grown. Other faces, endings or oxygen contents can give very different values."], "caution": "Some of these results are doubtful; see the notes after them.", "substrate": {"formula": "Y2S3", "space_group": "P2_1/m", "lattice_lengths_A": [10.176, 4.015, 17.565], "face": "(10-1)", "cells_in_the_ending": 1, "outer_planes_before_relaxing": "S, Y at 0.7 Å, YS at 1.6 Å, S at 2.3 Å (the cut goes through a plane of S₂, and leaves it partly filled, with S)", "on_the_relaxed_bare_face": "each element's outermost atom lies at a depth of 0.0 Å for S and 1.2 Å for Y", "hse06_gap_eV": 2.34, "r2scan_rvv10_gap_without_spin_orbit_coupling_eV": 1.82, "spin_orbit_coupling_included": true, "bare_ionisation_energy_eV": 5.68, "bare_electron_affinity_eV": 3.34}, "film": {"formula": "BaTiO3", "space_group": "P4mm", "lattice_lengths_A": [3.976, 3.976, 4.038], "face": "(100)", "cells_in_the_ending": 1, "outer_planes_before_relaxing": "TiO₂, BaO at 2.0 Å", "on_the_relaxed_bare_face": "each element's outermost atom lies at a depth of 0.0 Å for O, 0.2 Å for Ti and 2.0 Å for Ba", "note": "The lattice lengths are the unstrained crystal's, and the bare levels the strained film's.", "hse06_gap_eV": 3.28, "r2scan_rvv10_gap_without_spin_orbit_coupling_eV": 2.21, "spin_orbit_coupling_included": true, "bare_ionisation_energy_eV": 7.47, "bare_electron_affinity_eV": 4.19}, "fit": "5 cells of BaTiO₃(100) on 1 of Y₂S₃(10-1), with [001] along [010], in 76.0 Å² and 185 atoms; the film is strained by −0.6% and −4.8% in the plane, and started at +4.9% along its normal", "values": {"valence_offset_eV": null, "conduction_offset_eV": null, "work_of_separation_J_per_m2": null, "shortest_distance_across_A": 2.31, "interface_dipole_eV": null, "alignment": null}, "standard_errors": {}, "definitions": {"valence_offset_eV": "The film's valence edge less the substrate's.", "conduction_offset_eV": "The film's conduction edge less the substrate's.", "work_of_separation_J_per_m2": "The energy to part the interface into two relaxed slabs, with the film still strained.", "shortest_distance_across_A": "The shortest distance between an atom of the substrate and one of the film.", "interface_dipole_eV": "How far joining raises the film's levels against the substrate's, from where a common vacuum level puts them."}, "search": ["Y₂S₃ ends, before relaxing and in one cell of its face, in S, Y at 0.7 Å, YS at 1.6 Å, S at 2.3 Å (the cut goes through a plane of S₂, and leaves it partly filled, with S)", "BaTiO₃ ends, before relaxing and in one cell of its face, in TiO₂, BaO at 2.0 Å"], "other_endings": ["ranked 0.67 J/m² behind, while the films were nearly rigid, was the pair with Y₂S₃ ending in YS, S at 0.5 Å, Y at 1.6 Å, YS₂ at 2.2 Å", "ranked 0.93 J/m² behind, while the films were nearly rigid, was the pair with BaTiO₃ ending in BaO, TiO₂ at 2.0 Å", "only the first pair of endings had its film freed, so the others' values aren't given"], "bonding": "shortest distance across 2.31 Å (O–Y, the film's atom first); contacts within 1.17 times their covalent radii and 0.7 Å of both atoms' shortest: O–Y 10.5 per nm² at 2.31–2.55 Å, Ti–S 2.6 per nm² at 2.56–2.69 Å", "structure": {"cell_A": [[4.015, 0.0, 0.0], [0.0, 18.925, 0.0], [0.0, 0.0, 56.0]], "symbols": "S Y S Y S S Y S Y S S Y S Y S S Y S Y S S Y S Y S S S Y Y S S Y Y S S S Y S Y S S Y S Y S S Y S Y S S Y S Y S S Y S Y S Ba O Ti O O Ba O Ti O O Ba O Ti O O Ba O Ti O O Ba O Ti O O Ba O Ti O O Ba O Ti O O Ba O Ti O O Ba O Ti O O Ba O Ti O O Ba O Ti O O Ba O Ti O O Ba O Ti O O Ba O Ti O O Ba O Ti O O Ba O Ti O O Ba O Ti O O Ba O Ti O O Ba O Ti O O Ba O Ti O O Ba O Ti O O Ba O Ti O O Ba O Ti O O Ba O Ti O O Ba O Ti O O", "substrate_atoms": 60, "positions_from_the_learned_potential_A": [[3.01, 8.59, 7.24], [3.01, 6.22, 8.47], [1.0, 12.21, 8.81], [1.0, 9.53, 8.76], [1.0, 6.96, 9.85], [3.01, 3.94, 9.66], [3.01, 12.55, 10.5], [3.01, 9.79, 10.79], [1.0, 4.54, 11.44], [3.01, 15.09, 11.59], [1.0, 0.49, 11.96], [1.0, 16.68, 12.52], [1.0, 12.19, 12.58], [1.0, 9.43, 12.76], [1.0, 6.77, 13.04], [3.01, 3.96, 13.23], [3.01, 1.28, 13.56], [3.01, 17.58, 14.2], [3.01, 13.37, 14.11], [3.01, 9.44, 14.52], [1.0, 14.94, 14.78], [3.01, 6.49, 14.81], [1.0, 1.4, 15.67], [1.0, 17.44, 16.09], [1.0, 7.47, 16.52], [3.01, 12.19, 16.56], [3.01, 4.61, 16.92], [3.01, 9.35, 17.3], [3.01, 2.01, 17.6], [3.01, 18.23, 17.69], [1.0, 15.57, 18.12], [1.0, 12.87, 18.22], [1.0, 5.53, 18.52], [1.0, 10.27, 18.89], [1.0, 2.69, 19.25], [3.01, 7.41, 19.3], [3.01, 16.37, 19.72], [3.01, 13.47, 20.14], [1.0, 8.39, 21.0], [3.01, 18.86, 21.04], [1.0, 5.44, 21.3], [1.0, 1.49, 21.75], [1.0, 16.2, 21.61], [1.01, 13.52, 22.33], [1.0, 10.9, 22.71], [3.01, 8.13, 22.77], [3.01, 5.49, 23.01], [3.01, 2.68, 23.23], [3.01, 17.12, 23.3], [3.01, 14.45, 23.88], [1.0, 18.73, 24.24], [3.01, 10.27, 24.7], [1.01, 5.06, 24.82], [1.01, 2.36, 25.37], [1.0, 10.94, 26.34], [3.01, 8.09, 26.19], [3.01, 5.52, 26.74], [3.02, 2.72, 27.04], [1.0, 8.82, 28.2], [1.01, 6.01, 28.2], [1.11, 5.15, 48.76], [3.1, 7.04, 48.75], [3.13, 7.04, 46.87], [1.07, 7.04, 46.83], [3.08, 5.15, 46.76], [1.11, 5.15, 44.73], [3.1, 7.04, 44.69], [3.16, 7.03, 42.81], [1.01, 7.06, 42.66], [3.02, 5.16, 42.58], [1.1, 5.15, 40.64], [3.08, 7.04, 40.47], [3.16, 7.03, 38.64], [1.01, 7.06, 38.49], [3.02, 5.16, 38.41], [1.1, 5.15, 36.47], [3.08, 7.04, 36.3], [3.15, 7.04, 34.43], [0.99, 7.07, 34.35], [3.0, 5.17, 34.26], [1.08, 5.15, 32.27], [3.02, 7.19, 32.23], [3.13, 7.03, 30.38], [0.96, 7.37, 30.45], [3.01, 5.24, 30.36], [1.11, 8.93, 48.76], [3.1, 10.82, 48.75], [3.13, 10.83, 46.87], [1.07, 10.82, 46.83], [3.08, 8.93, 46.76], [1.11, 8.93, 44.73], [3.1, 10.83, 44.69], [3.16, 10.81, 42.81], [1.01, 10.85, 42.66], [3.02, 8.94, 42.58], [1.1, 8.93, 40.64], [3.08, 10.83, 40.47], [3.16, 10.81, 38.64], [1.01, 10.85, 38.49], [3.02, 8.94, 38.41], [1.1, 8.93, 36.47], [3.08, 10.83, 36.3], [3.15, 10.84, 34.49], [1.0, 10.87, 34.34], [3.0, 8.98, 34.28], [1.06, 8.99, 32.38], [3.05, 10.72, 31.92], [3.08, 10.85, 30.11], [0.98, 10.57, 29.88], [3.0, 8.86, 29.33], [1.11, 12.72, 48.76], [3.1, 14.61, 48.75], [3.13, 14.61, 46.87], [1.07, 14.61, 46.83], [3.08, 12.72, 46.76], [1.11, 12.72, 44.73], [3.1, 14.61, 44.69], [3.16, 14.6, 42.81], [1.01, 14.63, 42.66], [3.02, 12.73, 42.58], [1.1, 12.72, 40.64], [3.08, 14.61, 40.47], [3.16, 14.6, 38.64], [1.01, 14.63, 38.49], [3.02, 12.73, 38.41], [1.1, 12.72, 36.47], [3.08, 14.61, 36.3], [3.17, 14.61, 34.42], [1.0, 14.57, 34.32], [2.99, 12.69, 34.2], [1.08, 12.7, 32.17], [3.06, 14.56, 32.16], [3.17, 14.64, 30.31], [0.95, 14.55, 30.22], [2.99, 12.64, 30.01], [1.11, 16.5, 48.76], [3.1, 18.39, 48.75], [3.13, 18.4, 46.87], [1.07, 18.39, 46.83], [3.08, 16.5, 46.76], [1.11, 16.5, 44.73], [3.1, 18.4, 44.69], [3.16, 18.38, 42.81], [1.01, 18.42, 42.66], [3.02, 16.51, 42.58], [1.1, 16.5, 40.64], [3.08, 18.4, 40.47], [3.16, 18.38, 38.64], [1.01, 18.42, 38.49], [3.02, 16.51, 38.41], [1.1, 16.5, 36.47], [3.08, 18.4, 36.3], [3.18, 18.39, 34.43], [1.0, 18.37, 34.34], [3.0, 16.47, 34.27], [1.11, 16.48, 32.24], [3.07, 18.35, 32.23], [3.18, 18.38, 30.38], [0.95, 18.38, 30.26], [2.97, 16.47, 30.1], [1.11, 1.36, 48.76], [3.1, 3.25, 48.75], [3.13, 3.26, 46.87], [1.07, 3.25, 46.83], [3.08, 1.36, 46.76], [1.11, 1.36, 44.73], [3.1, 3.26, 44.69], [3.16, 3.24, 42.81], [1.01, 3.28, 42.66], [3.02, 1.37, 42.58], [1.1, 1.36, 40.64], [3.08, 3.26, 40.47], [3.16, 3.24, 38.64], [1.01, 3.28, 38.49], [3.02, 1.37, 38.41], [1.1, 1.36, 36.47], [3.08, 3.26, 36.3], [3.17, 3.24, 34.42], [1.0, 3.27, 34.34], [3.0, 1.35, 34.28], [1.11, 1.35, 32.26], [3.06, 3.24, 32.24], [3.19, 3.19, 30.35], [0.95, 3.28, 30.27], [2.98, 1.35, 30.21]], "relaxed_positions_A": [[3.01, 8.59, 7.24], [3.01, 6.22, 8.47], [1.0, 12.21, 8.81], [1.0, 9.53, 8.76], [1.0, 6.96, 9.85], [3.01, 3.94, 9.66], [3.01, 12.55, 10.5], [3.01, 9.79, 10.79], [1.0, 4.54, 11.44], [3.01, 15.09, 11.59], [1.0, 0.49, 11.96], [1.0, 16.68, 12.52], [1.0, 12.19, 12.58], [1.0, 9.43, 12.76], [1.0, 6.77, 13.04], [3.01, 3.96, 13.23], [3.01, 1.28, 13.56], [3.01, 17.58, 14.2], [3.01, 13.37, 14.11], [3.01, 9.44, 14.52], [1.0, 14.94, 14.78], [3.01, 6.49, 14.81], [1.0, 1.4, 15.67], [1.0, 17.44, 16.09], [1.0, 7.47, 16.52], [3.01, 12.19, 16.56], [3.01, 4.61, 16.92], [3.01, 9.35, 17.3], [3.01, 2.01, 17.6], [3.01, 18.23, 17.69], [1.0, 15.57, 18.12], [1.0, 12.87, 18.22], [1.0, 5.53, 18.52], [1.0, 10.27, 18.89], [1.0, 2.69, 19.25], [3.01, 7.41, 19.3], [3.01, 16.37, 19.72], [3.01, 13.47, 20.14], [1.0, 8.39, 21.0], [3.01, 18.86, 21.04], [1.0, 5.44, 21.3], [1.0, 1.52, 21.67], [1.0, 16.27, 21.63], [1.0, 13.66, 22.22], [1.0, 10.99, 22.43], [3.01, 8.14, 22.81], [3.01, 5.47, 23.13], [3.01, 2.67, 23.23], [3.01, 17.16, 23.32], [3.01, 14.36, 23.87], [1.0, 18.74, 24.27], [3.01, 10.51, 24.19], [1.01, 5.11, 24.96], [1.01, 2.46, 25.19], [1.01, 11.02, 26.22], [5.02, 9.08, 25.37], [5.03, 4.95, 27.88], [3.01, 2.91, 27.01], [1.01, 8.71, 28.05], [3.02, 6.84, 27.12], [1.12, 4.93, 48.35], [3.13, 6.82, 48.33], [3.13, 6.82, 46.46], [1.12, 6.82, 46.4], [3.13, 4.93, 46.31], [1.12, 4.93, 44.32], [3.12, 6.82, 44.21], [3.14, 6.82, 42.35], [1.08, 6.82, 42.23], [3.09, 4.92, 42.14], [1.11, 4.92, 40.21], [3.1, 6.82, 40.05], [3.16, 6.81, 38.22], [1.03, 6.81, 38.07], [3.03, 4.93, 37.97], [1.09, 4.92, 36.04], [3.07, 6.81, 35.86], [3.12, 6.81, 34.05], [0.99, 6.81, 33.86], [2.99, 4.95, 33.72], [1.04, 4.91, 31.8], [3.03, 6.88, 31.51], [3.02, 6.82, 29.68], [1.01, 6.88, 29.53], [3.0, 4.99, 29.36], [1.12, 8.72, 48.35], [3.13, 10.61, 48.32], [3.13, 10.61, 46.46], [1.12, 10.61, 46.39], [3.12, 8.71, 46.3], [1.12, 8.72, 44.31], [3.12, 10.61, 44.2], [3.15, 10.61, 42.34], [1.08, 10.61, 42.22], [3.09, 8.71, 42.14], [1.11, 8.71, 40.21], [3.1, 10.6, 40.05], [3.16, 10.6, 38.21], [1.03, 10.6, 38.06], [3.03, 8.7, 37.98], [1.09, 8.7, 36.06], [3.07, 10.58, 35.88], [3.13, 10.6, 34.06], [1.0, 10.58, 33.89], [3.0, 8.7, 33.79], [1.04, 8.7, 31.91], [3.04, 10.55, 31.66], [3.06, 10.71, 29.88], [1.0, 10.41, 29.64], [3.01, 8.81, 29.2], [1.12, 12.5, 48.35], [3.13, 14.39, 48.32], [3.13, 14.39, 46.46], [1.12, 14.39, 46.39], [3.13, 12.5, 46.3], [1.12, 12.5, 44.31], [3.12, 14.4, 44.19], [3.16, 14.4, 42.33], [1.07, 14.4, 42.21], [3.09, 12.5, 42.13], [1.11, 12.51, 40.19], [3.1, 14.4, 40.03], [3.17, 14.4, 38.18], [1.03, 14.39, 38.05], [3.03, 12.49, 37.98], [1.09, 12.5, 36.04], [3.07, 14.38, 35.87], [3.15, 14.39, 34.02], [1.0, 14.37, 33.91], [3.01, 12.47, 33.82], [1.07, 12.51, 31.86], [3.05, 14.37, 31.78], [3.17, 14.42, 29.93], [0.95, 14.35, 29.85], [2.98, 12.47, 29.65], [1.12, 16.28, 48.35], [3.13, 18.17, 48.32], [3.13, 18.18, 46.46], [1.12, 18.18, 46.4], [3.13, 16.28, 46.3], [1.12, 16.28, 44.31], [3.12, 18.18, 44.2], [3.16, 18.18, 42.34], [1.07, 18.18, 42.22], [3.08, 16.29, 42.13], [1.12, 16.29, 40.18], [3.1, 18.18, 40.02], [3.17, 18.18, 38.17], [1.03, 18.19, 38.04], [3.03, 16.29, 37.96], [1.1, 16.3, 36.01], [3.07, 18.21, 35.85], [3.16, 18.19, 33.99], [1.0, 18.2, 33.88], [3.01, 16.28, 33.85], [1.1, 16.27, 31.85], [3.05, 18.16, 31.77], [3.18, 18.11, 29.93], [0.95, 18.17, 29.83], [2.96, 16.26, 29.7], [1.12, 1.14, 48.35], [3.13, 3.03, 48.33], [3.13, 3.03, 46.46], [1.12, 3.03, 46.4], [3.13, 1.14, 46.3], [1.12, 1.14, 44.32], [3.12, 3.03, 44.21], [3.15, 3.03, 42.35], [1.08, 3.03, 42.23], [3.08, 1.14, 42.13], [1.12, 1.14, 40.19], [3.1, 3.04, 40.04], [3.16, 3.03, 38.21], [1.03, 3.04, 38.05], [3.03, 1.16, 37.96], [1.09, 1.15, 36.01], [3.07, 3.06, 35.82], [3.13, 3.05, 34.0], [0.99, 3.07, 33.83], [3.0, 1.18, 33.77], [1.07, 1.15, 31.79], [3.04, 3.1, 31.54], [3.06, 2.91, 29.7], [0.99, 3.27, 29.51], [2.98, 1.13, 29.7]], "largest_force_eV_per_A": 0.008}, "notes_on_the_results": {"warnings": ["Y₂S₃'s bare levels, and so the dipole, are those of its partly filled plane, and may be far from a real surface's. So may the line-up, where the crystals hardly bond.", "In the slab of BaTiO₃, the elements' potentials have shifted from the bulk's by amounts that differ by 0.34 eV, and their mean places its edges.", "The joined cell has rearranged, moving an atom of S in Y₂S₃ by 2.5 Å, and another search could end elsewhere.", "In the joined cell, through much of the slab of BaTiO₃, some distances between neighbours have changed by about 0.3 Å beyond any strain, so it may no longer have the structure that is named.", "The film is thin, and has vacuum above it, so one under an electrode could keep more polarisation. Where the cell is wide enough, it may have lost its field by splitting into columns that are polarised in opposite directions, in a pattern that depends on the cell and can differ between the joined cell and the film alone. The comparison with measurements had nearly rigid films, and doesn't test a freed one.", "The pairs of endings were ranked with nearly rigid films, and another could come first if its film were freed too. The standard errors don't allow for that, or for a tie.", "In r²SCAN+rVV10 the joined cell has next to no gap, so charge may have passed between the crystals, which can keep the film polarised there. Its structure and bonding are less sure for that."], "why_null": "Values of valence_offset_eV, conduction_offset_eV, work_of_separation_J_per_m2, interface_dipole_eV and alignment that aren't known to be sound are left out."}, "run_times": ["structure search with the learned potential PET-MAD and D3 (185 atoms): 437 s on 16 vCPUs (Intel Xeon).", "r²SCAN+rVV10 potentials and edges of a bulk crystal in our DFT code, 2 runs (5 to 30 atoms): 7 to 10 s each on 16 vCPUs (AMD EPYC, Intel Xeon).", "HSE06 band edges of a bulk crystal in our DFT code (30 atoms): 9 s on 60 vCPUs (AMD EPYC).", "HSE06 band edges of a bulk crystal in our DFT code (5 atoms): 14 s on 16 vCPUs (Intel Xeon).", "r²SCAN+rVV10 relaxation of a slab in our DFT code, 5 runs (125 to 185 atoms): 3,182 to 15,116 s each on 16 vCPUs (AMD EPYC, Intel Xeon).", "r²SCAN+rVV10 single point of a slab in our DFT code, 3 runs (125 to 185 atoms): 1,367 to 8,046 s each on 16 vCPUs (Intel Xeon).", "r²SCAN+rVV10 relaxation of a slab in our DFT code, 4 runs (60 to 185 atoms): 95 to 986 s each on 16 vCPUs (Intel Xeon).", "r²SCAN+rVV10 single point of a slab in our DFT code, 4 runs (60 to 185 atoms): 82 to 790 s each on 16 vCPUs (Intel Xeon).", "r²SCAN+rVV10 single point of a slab in our DFT code, 3 runs (185 atoms): 312 to 374 s each on 32 vCPUs (Intel Xeon).", "r²SCAN+rVV10 single point of a slab in our DFT code (60 atoms): 115 s on 8 vCPUs (Intel Xeon).", "r²SCAN+rVV10 single point of a slab in our DFT code, 2 runs (125 atoms): 105 to 174 s each on 16 vCPUs (Intel Xeon).", "potentials and band edges of a bulk crystal in our DFT code, in r²SCAN+rVV10, 2 runs (5 to 30 atoms): 9 to 15 s each on 16 vCPUs (AMD EPYC, Intel Xeon).", "r²SCAN+rVV10 relaxation of a slab in our DFT code, by its own optimiser, 3 runs (125 to 185 atoms): 478 to 1,744 s each on 32 vCPUs (Intel Xeon).", "HSE06 band edges of Y₂S₃, at listed points and over the zone, in our DFT code (30 atoms): 35 s on 16 vCPUs (AMD EPYC).", "HSE06 band edges of BaTiO₃, at listed points and over the zone, in our DFT code (5 atoms): 11 s on 16 vCPUs (AMD EPYC)."]}